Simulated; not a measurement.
{"formula": "ZrPd2Pt5", "space_group": "I4/mmm", "property": "orbital make-up of the electronic states", "method": {"name": "r²SCAN, with Löwdin's projections of the states", "program": "our DFT code", "known_error": "In our tests on 61 crystals, our DFT code and VASP agreed within 0.05 eV on a centre and 1 point on a share nine times in ten, but another choice of orbitals often changes a share by 10 to 60% of itself, and typically moves a centre by 0.1 eV, or by 0.3 for an early metal's d and 0.7 for a metal's p."}, "notes": ["Our DFT code projects the states on free atoms' orbitals, made orthogonal by Löwdin's method, and our own script averages over energy, so counts and shares are approximate.", "A shell's centre is the mean energy of the middle 80% of its filled states, over all its element's atoms, and its marks are the means around their 10% and 90% points. Its count includes its share of the bonds, so a formally empty shell has one too.", "Energies are from the Fermi level, and states are counted down to −12 eV, or −17 for Zr 4d. A shell may have gaps between its marks, so its centre is a mean and needn't be a level. Weight in a distant band can pull a mark far out, and the centre too.", "Densities of states are of both spins, and are converged to about 5%, except beside narrow peaks and in dips. Those at the Fermi level are averaged over about 0.1 eV, so beside a steep edge they take in its tail.", "The rest of the states lies in shells that aren't named, such as most elements' outer s, or in no orbital, as between the atoms. Most metals' empty p shells aren't projected on, so their neighbours' counts and shares take in part of that weight.", "These states are calculated without spin–orbit coupling, which would split Pt 5d."], "structure": {"cell": {"a": 3.989, "c": 15.823}, "sites": [["Zr", "2a", 0, 0, 0], ["Pd", "4e", 0, 0, 0.2535], ["Pt", "2b", 0, 0, 0.5], ["Pt", "8g", 0, 0.5, 0.1245]], "relaxed_in": "r²SCAN", "starting_structure": "a guess, made by putting other elements into another crystal's structure, and relaxing or resizing it with learned potentials"}, "values": {"filled_shells": {"Zr 4d": {"electrons_per_atom": 2.9, "centre_eV": -3.84, "lower_mark_eV": -6.3, "upper_mark_eV": -1.2}, "Pd 4d": {"electrons_per_atom": 9.3, "centre_eV": -2.56, "lower_mark_eV": -5.0, "upper_mark_eV": -0.6}, "Pt 5d": {"electrons_per_atom": 8.9, "centre_eV": -3.42, "lower_mark_eV": -5.7, "upper_mark_eV": -0.9}}, "states_at_the_fermi_level_per_eV_per_atom": 1.07, "mean_states_per_eV_per_atom_in_ranges_from_the_fermi_level": {"−1.5 to 0 eV": 1.15, "−0.3 to 0 eV": 1.05, "0 to 0.3 eV": 0.63, "0 to 1.5 eV": 0.46}, "shares_at_the_fermi_level_percent": {"Pt 5d": 65, "Pd 4d": 27, "Zr 4d": 2, "the rest": 6}, "states_at_the_fermi_level_per_eV_per_atom_of_its_element": {"Zr 4d": 0.17, "Pd 4d": 1.16, "Pt 5d": 1.11}}, "ground_state": {"method": "r²SCAN", "program": "our DFT code", "energy_above_hull_meV_per_atom": 0, "magnetic_order": "none"}, "notes_on_the_results": {"notes": ["Within 1.5 eV of the Fermi level the density of states, per eV and atom and averaged over about 0.1 eV, is highest (1.43) at −1.25 eV. Within 1.5 eV of the Fermi level it is lowest (0.31) at the upper end of that range."]}, "run_times": {"this_property": ["Our DFT code, r²SCAN single point with density of states (8 atoms, 9×9×9 k-mesh, 17×17×17 k-mesh for the density of states): 24 s on 16 vCPUs (AMD EPYC)."]}}